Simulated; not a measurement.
{"formula": "Mg2Pt3Al9", "space_group": "Cmcm", "property": "Bader charges", "method": {"name": "r²SCAN, with Bader's analysis of the density", "program": "our DFT code", "known_error": "In our tests on over 100 crystals, our DFT code's and VASP's mean charges of an element differed by 0.01 e in the median, and by about 0.3 e at most, in perchlorates, where our DFT code's match a calculation with all the electrons."}, "notes": ["Sites are numbered by element in the order of the structure's list, and are given only where an element's atoms differ by 0.05 e or more.", "A Bader charge is not an oxidation state: in a salt it's usually smaller, and in an alloy it also counts how the atoms share the space.", "Our own script averages the atoms' charges, and gives any maximum of the density on a bond between two like atoms of a non-metal or metalloid to those atoms.", "Electrons between the atoms, as in an electride, count as an atom's unless the density has a maximum there.", "The values leave out spin–orbit coupling."], "structure": {"cell": {"a": 12.958, "b": 7.512, "c": 9.365}, "sites": [["Mg", "8g", 0.1619, 0.166, 0.25], ["Pt", "4a", 0, 0, 0], ["Pt", "8e", 0.3296, 0, 0], ["Al", "4c", 0, 0.8722, 0.25], ["Al", "8f", 0, 0.3307, 0.066], ["Al", "8g", 0.1048, 0.5572, 0.25], ["Al", "16h", 0.1689, 0.1657, 0.5795]], "relaxed_in": "r²SCAN", "starting_structure": "a guess, made by putting other elements into another crystal's structure, and relaxing or resizing it with learned potentials"}, "values": {"mean_charges_e": {"Mg": 1.62, "Pt": -4.81, "Al": 1.24}, "charges_of_unlike_sites_e": {"Al1": 0.91, "Al2": 1.41, "Al3": 0.99, "Al4": 1.37}, "mean_basin_volumes_Å3": {"Mg": 6.4, "Pt": 39.7, "Al": 10.6}}, "ground_state": {"method": "r²SCAN", "program": "our DFT code", "energy_above_hull_meV_per_atom": 28, "magnetic_order": "none"}, "run_times": {"this_property": ["Our DFT code, r²SCAN single point with Bader charges (28 atoms, 192 k-points): 28 s on 16 vCPUs (AMD EPYC)."]}}